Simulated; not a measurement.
{"formula": "Nb8Ir", "space_group": "I4/mmm", "property": "plasma frequency and Fermi velocity", "method": {"name": "r²SCAN", "program": "The DFT code and BoltzTraP2 26.3.1", "known_error": "In our tests on 28 metals, its plasma frequencies missed the measured ones by 13% in the median and were mostly too high, most of all in the magnets Fe and FeSn, at 1.7 and 2.6 times the measured."}, "notes": ["BoltzTraP2 interpolated the bands from 835 irreducible k-points. The sums over the Fermi surface are at 300 K, without spin–orbit coupling. The plasma frequency is Drude's, unscreened. All electrons are taken to have one mean free path λ, which isn't calculated. Correlations that make electrons heavier are left out."], "values": {"plasma_frequency_eV": 5.6, "rms_fermi_velocity_1e5_m_per_s": 5.03, "resistivity_times_mean_free_path_1e-16_ohm_m2": 8.76, "lowest_plasma_frequency_eV": 4.91, "highest_plasma_frequency_eV": 6.77, "resistivity_times_mean_free_path_along_best_axis_1e-16_ohm_m2": 6.24, "resistivity_times_mean_free_path_along_worst_axis_1e-16_ohm_m2": 11.0}, "structure": {"cell": {"a": 9.764, "c": 3.299}, "sites": [["Nb", "8h", 0.3361, 0.3361, 0], ["Nb", "8i", 0.3302, 0, 0], ["Ir", "2a", 0, 0, 0]], "relaxed_in": "r²SCAN", "starting_structure": "a guess, made by putting other elements into a known structure and scaling its cell"}, "ground_state": {"method": "r²SCAN", "program": "dft", "energy_above_hull_meV_per_atom": 15, "magnetic_order": "none"}, "notes_on_the_results": {"notes": ["The plasma frequency is 4.91 eV in the ab plane and 6.77 along c, with a root mean square of 5.60. On their own k-mesh, these sums have 0.83 states per eV and atom at the Fermi level.", "The resistivity times λ is 11.0 × 10⁻¹⁶ Ω m² in the ab plane and 6.24 along c, with a harmonic mean of 8.76."]}, "run_times": {"this_property": ["r²SCAN single point with band energies (9 atoms, 375 k-points, bands at 78 k-points): 15 s on 4 vCPUs (Intel Xeon).", "r²SCAN single point with band energies, 6 runs (9 atoms, 375 k-points): from 6 s (bands at 134 k-points) to 17 s (bands at 835 k-points) on 16 vCPUs, summing to 69 s.", "BoltzTraP2, band interpolation and Boltzmann transport, 4 runs (9 atoms, 10 bands): from 6 s (78 irreducible k-points) to 12 s (835 irreducible k-points) on 4 vCPUs (AMD EPYC), summing to 33 s.", "Together these used 22 vCPU-minutes."]}}